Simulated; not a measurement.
{"formula": "CaCu2In9", "space_group": "I4_1/amd", "property": "orbital make-up of the electronic states", "method": {"name": "r²SCAN, with Löwdin's projections of the states", "program": "our DFT code", "known_error": "In our tests on 61 crystals, our DFT code and VASP agreed within 0.05 eV on a centre and 1 point on a share nine times in ten, but another choice of orbitals often changes a share by 10 to 60% of itself, and typically moves a centre by 0.1 eV, or by 0.3 for an early metal's d and 0.7 for a metal's p."}, "notes": ["Our DFT code projects the states on free atoms' orbitals, made orthogonal by Löwdin's method, and our own script averages over energy, so counts and shares are approximate.", "A shell's centre is the mean energy of the middle 80% of its filled states, over all its element's atoms, and its marks are the means around their 10% and 90% points. Its count includes its share of the bonds, so a formally empty shell has one too.", "Energies are from the Fermi level, and states are counted down to −12 eV, or −17 for In 5s and In 5p. A shell may have gaps between its marks, so its centre is a mean and needn't be a level. Weight in a distant band can pull a mark far out, and the centre too.", "Densities of states are of both spins, and are converged to about 5%, except beside narrow peaks and in dips. Those at the Fermi level are averaged over about 0.1 eV, so beside a steep edge they take in its tail.", "The rest of the states lies in shells that aren't named, such as most elements' outer s, or in no orbital, as between the atoms. Most metals' empty p shells aren't projected on, so their neighbours' counts and shares take in part of that weight.", "The empty d shell of Ca is projected on for the shares, and not for the counts.", "The d shell of Ca is wide enough to take in part of the neighbours' states, so its weight at the Fermi level can be too high.", "These states are calculated without spin–orbit coupling, which would split In 5p."], "caution": "The crystal's structure or ground state is in some doubt; see the notes after the results.", "values": {"filled_shells": {"Cu 3d": {"electrons_per_atom": 9.7, "centre_eV": -3.17, "lower_mark_eV": -3.8, "upper_mark_eV": -2.6}, "In 5s": {"electrons_per_atom": 1.2, "centre_eV": -5.26, "lower_mark_eV": -8.8, "upper_mark_eV": -1.3}, "In 5p": {"electrons_per_atom": 2.1, "centre_eV": -3.36, "lower_mark_eV": -7.6, "upper_mark_eV": -0.7}}, "states_at_the_fermi_level_per_eV_per_atom": 0.33, "mean_states_per_eV_per_atom_in_ranges_from_the_fermi_level": {"−1.5 to 0 eV": 0.4, "−0.3 to 0 eV": 0.31, "0 to 0.3 eV": 0.34, "0 to 1.5 eV": 0.43}, "shares_at_the_fermi_level_percent": {"In 5p": 59, "In 5s": 24, "Ca 3d": 6, "Cu 3d": 4, "the rest": 8}, "states_at_the_fermi_level_per_eV_per_atom_of_its_element": {"Ca 3d": 0.22, "Cu 3d": 0.074, "In 5s": 0.1, "In 5p": 0.26}}, "structure": {"origin_choice": 2, "cell": {"a": 11.253, "c": 9.218}, "sites": [["Ca", "4a", 0, 0.75, 0.125], ["Cu", "8d", 0, 0, 0.5], ["In", "4b", 0, 0.25, 0.375], ["In", "32i", 0.1284, 0.0668, 0.1528]], "relaxed_in": "r²SCAN", "starting_structure": "a guess, made by putting other elements into a known structure and scaling its cell"}, "ground_state": {"method": "r²SCAN", "program": "our DFT code", "energy_above_hull_meV_per_atom": 138, "magnetic_order": "none"}, "notes_on_the_results": {"notes": ["Within 1.5 eV of the Fermi level the density of states, per eV and atom and averaged over about 0.1 eV, is highest (0.54) at +1.45 eV. Within 1.5 eV of the Fermi level it is lowest (0.30) at −0.25 eV.", "The remaining notes are on the crystal's structure and ground state.", "The crystal's relaxation moved far from the starting structure."]}, "run_times": {"this_property": ["Our DFT code, r²SCAN single point with density of states, 2 runs (24 atoms, 5×5×5 k-mesh, 9×9×9 k-mesh for the density of states): 89 to 94 s each on 16 vCPUs (Intel Xeon).", "Of these, the runs added for the analysis of the shells (methods run: r²SCAN) used 25 vCPU-minutes.", "Of these, the runs added for the analysis of the Fermi level (methods run: r²SCAN) used 24 vCPU-minutes.", "A calculation may also rest on runs that weren't added for it."]}}